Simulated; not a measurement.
{"material": "amorphous As₁₃Sb₁₀Se₇₇", "family": "chalcogenide glasses", "design": {"Ge": 0, "As": 13, "Sb": 10, "Si": 0, "Ga": 0, "chalcogens": {"Se": 100}}, "nominal_atomic_percent": {"As": 13, "Sb": 10, "Se": 77.0}, "method": "One small cell of this glass. Two learned potentials were used, both NEPs fitted to r²SCAN-D3. The second is the first, fitted further with 1,739 structures of Sb with S, Se or Te. The second quenched this cell from the melt, at the density of its own larger glasses. The first's quench, which is also among the runs, only gave the glass's own record its density. r²SCAN-D3 in the DFT code relaxed the atoms without spin, with the volume held, and HSE06 was run on the result. A gap lies between a cell's highest filled and lowest empty levels at Γ. The gap without tail states leaves about four orbitals per hundred atoms out of each band. The formation energy is from the elements' crystals, with no correction. The quench is many orders of magnitude faster than any real melt's, and the glass has no hydrogen or pores, so a deposited film may be denser or lighter. This composition may crystallise or unmix when it is really melted. The potentials' structures are approximate, which can leave the gaps a little too narrow, and the second's haven't been compared with measurements. No glass with Sb and without Ge was compared with measurements.", "check_against_measurements": "None of these values has been checked against measurements.", "atoms_in_the_cell": {"As": 10, "Sb": 8, "Se": 60}, "shows_crystalline_order": false, "formation_energy_ev_per_atom": -0.001, "r2scan_gap_ev": null, "r2scan_gap_without_tail_states_ev": 1.55, "hse06_gap_ev": null, "hse06_gap_without_tail_states_ev": 2.075, "relaxation": {"converged": true, "largest_force_left_ev_per_angstrom": 0.056}, "structure_from_the_learned_potential": {"cubic_cell_side_angstrom": 13.402, "positions_angstrom": {"As": [[2.089, 7.237, 0.581], [0.014, 13.216, 13.054], [8.975, 0.581, 8.921], [3.606, 3.657, 0.228], [13.009, 7.658, 3.814], [2.122, 5.602, 5.719], [0.188, 2.442, 1.63], [0.173, 12.706, 7.759], [4.055, 11.297, 7.324], [2.139, 1.897, 10.913]], "Sb": [[11.349, 9.615, 6.577], [6.126, 12.078, 10.428], [3.391, 10.544, 3.571], [3.475, 8.628, 10.72], [6.863, 11.553, 6.752], [7.107, 2.709, 11.254], [3.794, 3.108, 7.961], [6.094, 7.876, 6.229]], "Se": [[8.922, 2.937, 9.37], [12.329, 0.152, 9.687], [3.416, 6.485, 7.667], [10.51, 8.988, 10.498], [1.799, 7.367, 9.096], [13.234, 2.363, 9.616], [1.889, 7.902, 2.977], [5.965, 10.338, 12.448], [6.12, 5.186, 11.15], [7.722, 12.393, 2.883], [11.075, 4.69, 2.682], [9.018, 12.079, 0.937], [5.208, 1.833, 0.498], [1.776, 9.213, 12.63], [8.08, 6.263, 8.808], [4.882, 12.657, 4.314], [5.267, 5.402, 13.325], [3.09, 3.997, 10.316], [5.485, 9.177, 2.795], [8.487, 13.106, 11.131], [11.792, 0.982, 1.008], [8.41, 8.359, 11.399], [0.923, 12.198, 1.65], [3.337, 4.409, 2.556], [9.849, 9.933, 1.398], [13.088, 10.451, 8.345], [11.99, 11.433, 12.278], [12.032, 13.314, 5.937], [7.678, 2.609, 2.988], [8.828, 7.053, 13.314], [12.677, 9.962, 4.371], [3.338, 13.213, 6.034], [4.884, 11.669, 0.674], [6.211, 3.334, 4.667], [9.866, 5.114, 12.39], [1.506, 3.556, 6.803], [10.304, 6.255, 7.934], [11.529, 6.996, 9.793], [9.918, 5.479, 4.538], [9.115, 7.482, 3.535], [3.162, 0.806, 9.075], [3.084, 10.993, 9.654], [5.295, 7.113, 3.879], [1.639, 0.798, 2.704], [12.711, 3.323, 3.714], [10.164, 11.955, 6.291], [4.064, 2.635, 3.884], [8.823, 0.792, 3.946], [3.951, 0.108, 12.883], [7.302, 10.262, 8.947], [8.688, 3.33, 13.273], [0.424, 5.157, 11.775], [0.031, 6.778, 6.05], [8.43, 8.842, 5.311], [12.335, 3.37, 11.623], [6.917, 5.481, 6.944], [13.332, 6.153, 0.469], [3.131, 9.574, 5.997], [12.102, 9.934, 0.673], [6.815, 0.566, 7.781]]}}, "structure_relaxed_by_dft": {"cubic_cell_side_angstrom": 13.402, "positions_angstrom": {"As": [[1.687, 6.794, 0.825], [0.168, 13.06, 0.131], [8.648, 0.734, 8.494], [3.62, 3.601, 0.198], [12.773, 7.411, 4.178], [2.256, 5.729, 6.096], [0.112, 2.68, 1.71], [13.299, 13.161, 7.445], [3.69, 11.311, 6.911], [2.044, 1.596, 10.558]], "Sb": [[11.683, 9.502, 7.13], [5.717, 12.011, 10.288], [3.614, 10.379, 3.04], [3.915, 8.586, 11.094], [6.377, 11.424, 6.511], [6.909, 2.525, 11.063], [3.881, 3.078, 7.912], [6.35, 7.963, 5.754]], "Se": [[8.27, 3.085, 8.927], [12.349, 0.287, 9.644], [3.567, 6.477, 8.057], [10.455, 8.946, 10.639], [1.986, 7.399, 9.562], [13.216, 2.528, 9.73], [1.325, 8.068, 2.886], [6.42, 10.526, 12.342], [6.213, 5.149, 11.248], [8.327, 12.919, 3.676], [10.794, 4.32, 2.817], [8.518, 12.134, 1.442], [5.115, 1.749, 0.415], [2.483, 8.857, 13.278], [7.832, 6.492, 8.796], [4.621, 12.71, 3.724], [5.415, 5.206, 0.07], [3.314, 3.594, 10.461], [6.078, 9.461, 2.717], [8.34, 13.213, 10.666], [11.816, 1.067, 1.131], [8.434, 7.991, 11.454], [0.847, 12.453, 2.36], [3.12, 4.312, 2.554], [9.463, 10.029, 1.37], [0.206, 10.914, 8.186], [12.404, 11.131, 12.731], [11.367, 12.998, 6.014], [7.61, 3.028, 2.331], [9.066, 6.734, 13.313], [12.388, 9.752, 4.637], [3.116, 13.164, 5.473], [5.004, 11.658, 0.505], [6.431, 3.923, 4.196], [9.962, 4.725, 12.334], [1.548, 3.552, 6.896], [10.144, 6.368, 8.023], [11.391, 6.911, 9.914], [9.637, 5.203, 4.635], [9.454, 7.347, 3.547], [3.032, 0.676, 8.617], [3.132, 10.916, 10.57], [5.77, 7.205, 3.364], [1.89, 1.15, 2.443], [12.823, 3.595, 3.843], [10.04, 11.517, 7.235], [4.323, 2.944, 4.042], [9.224, 1.655, 3.387], [3.845, 13.342, 12.799], [6.698, 10.123, 8.774], [8.85, 2.762, 12.841], [0.666, 5.26, 11.567], [0.181, 6.808, 6.466], [8.851, 8.766, 5.259], [13.062, 3.065, 12.103], [7.002, 5.616, 6.767], [12.945, 6.67, 13.064], [3.097, 9.527, 5.458], [11.818, 10.097, 1.358], [6.478, 0.484, 7.351]]}}, "notes_on_the_results": {"why_null": "Values of r2scan_gap_ev and hse06_gap_ev that aren't known to be sound are left out."}, "run_times": ["the first learned potential's quench at 0.5 K/ps in LAMMPS, 4 melts to a run, 4 runs (400 atoms): 5,367 to 6,836 s each on 4 vCPUs (AMD EPYC).", "the second learned potential's quench at 0.5 K/ps in LAMMPS, 16 melts to a run: 6,352 s on 16 vCPUs (AMD EPYC).", "the second learned potential's quench of small cells in LAMMPS, 6 cells to a run: 90 s on 8 vCPUs (Intel Xeon).", "r²SCAN-D3 relaxation of the atoms in the DFT code, 6 cells to a run: 436 s on 16 vCPUs (AMD EPYC).", "HSE06 single point, 6 cells to a run: 143 s on 16 vCPUs (AMD EPYC).", "r²SCAN-D3 single point, 6 cells to a run: 176 s on 16 vCPUs (Intel Xeon)."]}